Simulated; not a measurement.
{"material": "I4₁/amd HfSiO₄(110) on Pnma LaBO₃(011)", "family": "junctions of semiconductors and insulators", "design": {"substrate": "LaBO3", "film": "HfSiO4", "fit": 1}, "method": "One abrupt interface between two stoichiometric slabs in vacuum, at 0 K, with the film strained to the substrate. Indices are on the axes of each space group's standard setting. Each crystal was relaxed beforehand in r²SCAN+rVV10 in VASP. The learned potential PET-MAD ranked its faces and endings, and with D3 chose the arrangement, and but for magnetic metals and some other magnets set the film's thinning and inner displacements and each slab's far face, which DFT holds as they are. r²SCAN+rVV10 in our DFT code (PAW, 480 eV, dipole correction) relaxed up to 6 Å on each side of the interface, and the same atoms of each slab alone, for up to three pairs of endings. The values are those of the pair with the highest work of separation less the cost of its two cuts, which is the potential's less what the bare slabs gain in DFT. Band edges are those of the unstrained bulk crystals in HSE06, plus any spin–orbit shift from r²SCAN in VASP, lined up by the atoms' potentials in each slab's middle, and followed to the interface along any field there.", "check_against_measurements": {"summary": "The valence offsets were compared with published measurements on 103 pairs, whatever face was measured, and the conduction offsets on 40, many of them derived from measured gaps. They were 0.91 and 0.93 eV off (root mean square). Half of the valence offsets were within 0.38 eV, but 19 missed by over 1 eV, and the worst by 3.9 eV. Sorted afterwards, those with a face that is said to be made neutral by a partly filled plane, or with a warning of a field, did no better than predicting no change, and those with a gap of over 6 eV were about 1.2 eV off. The work and the dipole are unchecked. About a fifth of the library was added after this comparison: most of its magnets, ordered alloys and semimetals, every crystal of over 24 atoms, and those with Pr, Nd or a noble gas.", "properties": {"valence offset": {"bar": "missed, with a mean error in a change of 0.92 eV, against a bar of 0.35 and 1.76 for predicting no change", "least_change_taken_as_resolved": "0.95 eV"}, "conduction offset": {"bar": "missed, with a mean error in a change of 0.70 eV, against a bar of 0.35 and 1.42 for predicting no change", "least_change_taken_as_resolved": "0.95 eV"}}}, "warnings": ["Nothing tests how far the two crystals would react in time, or whether this interface could be grown. Other faces, endings or oxygen contents can give very different values."], "substrate": {"formula": "LaBO3", "space_group": "Pnma", "lattice_lengths_A": [5.806, 5.108, 8.235], "face": "(011)", "cells_in_the_ending": 1, "outer_planes_before_relaxing": "La₂O₂, O₄ at 0.7 Å, B₄ at 1.5 Å, O₄ at 2.2 Å", "on_the_relaxed_bare_face": "each element's outermost atom lies at a depth of 0.0 Å for O, 0.2 Å for La and 1.3 Å for B", "hse06_gap_eV": 6.73, "r2scan_rvv10_gap_without_spin_orbit_coupling_eV": 5.33, "spin_orbit_coupling_included": true, "bare_ionisation_energy_eV": 5.91, "bare_electron_affinity_eV": -0.82}, "film": {"formula": "HfSiO4", "space_group": "I4_1/amd", "lattice_lengths_A": [6.557, 6.557, 5.963], "face": "(110)", "cells_in_the_ending": 1, "outer_planes_before_relaxing": "O₂, HfSi at 0.9 Å, O₂ at 1.7 Å, O₂ at 2.3 Å", "on_the_relaxed_bare_face": "each element's outermost atom lies at a depth of 0.0 Å for O, 0.8 Å for Si and 1.1 Å for Hf", "note": "The lattice lengths are the unstrained crystal's, and the bare levels the strained film's.", "hse06_gap_eV": 7.29, "r2scan_rvv10_gap_without_spin_orbit_coupling_eV": 6.06, "spin_orbit_coupling_included": true, "bare_ionisation_energy_eV": 9.58, "bare_electron_affinity_eV": 2.29}, "fit": "2 cells of HfSiO₄(110) on 1 of LaBO₃(011), with [001] along [100], in 56.3 Å² and 196 atoms; the film is strained by +4.5% and −2.6% in the plane and −1.6% along its normal", "values": {"valence_offset_eV": -3.97, "conduction_offset_eV": -3.41, "work_of_separation_J_per_m2": 0.32, "shortest_distance_across_A": 2.75, "interface_dipole_eV": -0.3, "alignment": "staggered (type II), with the lower conduction edge in HfSiO₄ and the higher valence edge in LaBO₃"}, "standard_errors": {}, "definitions": {"valence_offset_eV": "The film's valence edge less the substrate's.", "conduction_offset_eV": "The film's conduction edge less the substrate's.", "work_of_separation_J_per_m2": "The energy to part the interface into two relaxed slabs, with the film still strained.", "shortest_distance_across_A": "The shortest distance between an atom of the substrate and one of the film.", "interface_dipole_eV": "How far joining raises the film's levels against the substrate's, from where a common vacuum level puts them."}, "search": ["the learned potential PET-MAD, with D3's dispersion, relaxed 32 placings, and has a work of separation of 0.60 J/m² for this one", "LaBO₃ ends, before relaxing and in one cell of its face, in La₂O₂, O₄ at 0.7 Å, B₄ at 1.5 Å, O₄ at 2.2 Å", "HfSiO₄ ends, before relaxing and in one cell of its face, in O₂, HfSi at 0.9 Å, O₂ at 1.7 Å, O₂ at 2.3 Å"], "other_endings": [], "bonding": "shortest distance across 2.75 Å (O–La, the film's atom first); contacts within 1.17 times their covalent radii and 0.7 Å of both atoms' shortest: O–La 3.6 per nm² at 2.75–2.80 Å", "structure": {"cell_A": [[5.806, 0.0, 0.0], [0.0, 9.691, 0.0], [0.0, 0.0, 53.76]], "symbols": "La La O O O O O O B B B B O O O O O O La La La La O O O O O O B B B B O O O O O O La La La La O O O O O O B B B B O O O O O O La La La La O O O O O O B B B B O O O O O O La La La La O O O O O O B B B B O O O O O O La La O O Hf Si O O O O Hf Si O O O O Hf Si O O O O Hf Si O O O O Hf Si O O O O Hf Si O O O O Hf Si O O O O Hf Si O O O O Hf Si O O O O Hf Si O O O O Hf Si O O O O Hf Si O O O O Hf Si O O O O Hf Si O O O O Hf Si O O O O Hf Si O O", "substrate_atoms": 100, "positions_from_the_learned_potential_A": [[1.47, 2.44, 6.71], [1.44, 7.29, 6.71], [0.73, 4.84, 6.53], [2.17, 9.68, 6.53], [3.38, 6.13, 7.27], [5.33, 1.28, 7.27], [3.38, 3.67, 7.3], [5.33, 8.51, 7.3], [3.38, 4.91, 7.89], [5.33, 0.06, 7.89], [2.36, 9.69, 7.88], [0.54, 4.84, 7.88], [2.37, 1.19, 8.58], [0.53, 6.04, 8.58], [2.34, 8.51, 8.62], [0.57, 3.67, 8.62], [5.26, 0.08, 9.29], [3.45, 4.93, 9.29], [4.33, 2.51, 9.38], [4.38, 7.36, 9.38], [1.51, 5.03, 10.82], [1.4, 0.19, 10.81], [0.53, 7.42, 10.95], [2.37, 2.58, 10.95], [3.48, 8.78, 11.51], [5.23, 3.93, 11.51], [3.41, 6.4, 11.59], [5.3, 1.55, 11.59], [3.39, 7.61, 12.23], [5.32, 2.77, 12.23], [2.42, 2.61, 12.32], [0.49, 7.46, 12.32], [2.39, 3.83, 12.97], [0.51, 8.67, 12.97], [2.33, 1.45, 13.05], [0.57, 6.29, 13.05], [5.3, 2.8, 13.6], [3.41, 7.65, 13.6], [4.32, 5.19, 13.73], [4.39, 0.35, 13.73], [1.49, 7.72, 15.16], [1.41, 2.88, 15.16], [0.51, 0.42, 15.29], [2.39, 5.27, 15.29], [3.48, 1.78, 15.85], [5.23, 6.62, 15.85], [3.41, 9.09, 15.93], [5.3, 4.24, 15.93], [3.39, 0.62, 16.57], [5.32, 5.46, 16.57], [2.42, 5.3, 16.67], [0.49, 0.46, 16.67], [2.39, 6.52, 17.31], [0.51, 1.68, 17.31], [2.33, 4.14, 17.39], [0.57, 8.99, 17.39], [5.3, 5.49, 17.94], [3.41, 0.65, 17.94], [4.32, 7.89, 18.07], [4.39, 3.04, 18.07], [1.49, 0.73, 19.51], [1.41, 5.57, 19.51], [0.51, 3.12, 19.63], [2.39, 7.96, 19.63], [3.48, 4.47, 20.19], [5.23, 9.32, 20.19], [3.41, 2.09, 20.27], [5.3, 6.94, 20.27], [3.39, 3.31, 20.91], [5.32, 8.15, 20.91], [2.42, 8.0, 21.01], [0.49, 3.15, 21.01], [2.39, 9.21, 21.65], [0.51, 4.37, 21.65], [2.33, 6.83, 21.73], [0.57, 1.99, 21.73], [5.27, 8.19, 22.28], [3.44, 3.34, 22.28], [4.31, 0.89, 22.47], [4.4, 5.74, 22.48], [1.47, 3.41, 23.91], [1.45, 8.25, 23.9], [0.54, 5.83, 23.94], [2.37, 0.98, 23.96], [3.5, 7.11, 24.58], [5.21, 2.27, 24.55], [3.39, 4.76, 24.65], [5.33, 9.61, 24.61], [3.45, 5.96, 25.35], [5.29, 1.11, 25.31], [2.43, 1.0, 25.36], [0.47, 5.85, 25.35], [2.39, 2.24, 25.94], [0.51, 7.09, 25.92], [2.45, 9.47, 25.97], [0.45, 4.62, 25.95], [5.12, 1.13, 26.65], [3.66, 5.97, 26.7], [4.29, 3.48, 26.58], [4.45, 8.37, 26.57], [0.11, 1.48, 47.23], [5.61, 5.11, 47.22], [4.31, 0.87, 46.13], [1.41, 0.87, 46.44], [0.45, 9.56, 45.49], [5.26, 6.71, 45.49], [3.9, 9.04, 44.8], [1.81, 7.24, 44.81], [5.76, 8.14, 44.0], [5.76, 3.29, 43.96], [3.91, 7.27, 43.11], [1.8, 9.0, 43.11], [0.36, 6.58, 42.56], [5.36, 0.0, 42.56], [1.41, 0.87, 41.69], [4.31, 0.87, 41.69], [0.36, 4.83, 40.83], [5.36, 1.75, 40.83], [1.0, 9.02, 40.27], [4.71, 7.26, 40.27], [5.76, 3.29, 39.4], [5.76, 8.14, 39.41], [1.01, 7.29, 38.53], [4.7, 8.98, 38.53], [0.35, 1.72, 38.0], [5.37, 4.86, 38.0], [4.31, 0.87, 37.13], [1.41, 0.87, 37.12], [0.36, 9.68, 36.26], [5.36, 6.6, 36.26], [3.91, 9.02, 35.7], [1.81, 7.26, 35.71], [5.76, 8.14, 34.84], [5.76, 3.29, 34.85], [3.9, 7.27, 33.96], [1.82, 9.0, 33.94], [0.35, 6.58, 33.41], [5.36, 0.0, 33.38], [1.41, 0.87, 32.54], [4.31, 0.87, 32.54], [0.36, 4.82, 31.72], [5.35, 1.75, 31.65], [0.9, 9.11, 31.02], [4.78, 7.14, 31.04], [2.83, 8.1, 30.41], [5.76, 8.1, 30.1], [1.24, 7.49, 29.3], [4.47, 8.66, 29.23], [3.02, 6.32, 47.23], [2.7, 0.26, 47.22], [1.41, 5.71, 46.13], [4.31, 5.72, 46.44], [3.36, 4.72, 45.49], [2.36, 1.87, 45.49], [1.0, 4.19, 44.8], [4.71, 2.39, 44.81], [2.86, 3.29, 44.0], [2.86, 8.14, 43.96], [1.01, 2.42, 43.11], [4.71, 4.16, 43.11], [3.26, 1.74, 42.56], [2.46, 4.85, 42.56], [4.31, 5.72, 41.69], [1.41, 5.71, 41.69], [3.26, 9.68, 40.83], [2.46, 6.6, 40.83], [3.91, 4.17, 40.27], [1.81, 2.41, 40.27], [2.86, 8.14, 39.4], [2.86, 3.29, 39.41], [3.91, 2.44, 38.53], [1.8, 4.14, 38.53], [3.25, 6.56, 38.0], [2.46, 0.02, 38.0], [1.41, 5.72, 37.13], [4.31, 5.71, 37.12], [3.26, 4.83, 36.26], [2.46, 1.75, 36.26], [1.0, 4.17, 35.7], [4.71, 2.41, 35.71], [2.86, 3.29, 34.84], [2.86, 8.14, 34.85], [0.99, 2.43, 33.94], [4.71, 4.15, 33.96], [3.25, 1.74, 33.38], [2.46, 4.85, 33.42], [4.31, 5.71, 32.57], [1.4, 5.71, 32.59], [3.27, 9.67, 31.66], [2.44, 6.6, 31.72], [3.82, 4.27, 31.07], [1.91, 2.3, 30.99], [5.79, 3.32, 30.41], [2.85, 3.34, 30.09], [4.16, 2.84, 29.2], [1.57, 3.97, 29.31]], "relaxed_positions_A": [[1.47, 2.44, 6.71], [1.44, 7.29, 6.71], [0.73, 4.84, 6.53], [2.17, 9.68, 6.53], [3.38, 6.13, 7.27], [5.33, 1.28, 7.27], [3.38, 3.67, 7.3], [5.33, 8.51, 7.3], [3.38, 4.91, 7.89], [5.33, 0.06, 7.89], [2.36, 9.69, 7.88], [0.54, 4.84, 7.88], [2.37, 1.19, 8.58], [0.53, 6.04, 8.58], [2.34, 8.51, 8.62], [0.57, 3.67, 8.62], [5.26, 0.08, 9.29], [3.45, 4.93, 9.29], [4.33, 2.51, 9.38], [4.38, 7.36, 9.38], [1.51, 5.03, 10.82], [1.4, 0.19, 10.81], [0.53, 7.42, 10.95], [2.37, 2.58, 10.95], [3.48, 8.78, 11.51], [5.23, 3.93, 11.51], [3.41, 6.4, 11.59], [5.3, 1.55, 11.59], [3.39, 7.61, 12.23], [5.32, 2.77, 12.23], [2.42, 2.61, 12.32], [0.49, 7.46, 12.32], [2.39, 3.83, 12.97], [0.51, 8.67, 12.97], [2.33, 1.45, 13.05], [0.57, 6.29, 13.05], [5.3, 2.8, 13.6], [3.41, 7.65, 13.6], [4.32, 5.19, 13.73], [4.39, 0.35, 13.73], [1.49, 7.72, 15.16], [1.41, 2.88, 15.16], [0.51, 0.42, 15.29], [2.39, 5.27, 15.29], [3.48, 1.78, 15.85], [5.23, 6.62, 15.85], [3.41, 9.09, 15.93], [5.3, 4.24, 15.93], [3.39, 0.62, 16.57], [5.32, 5.46, 16.57], [2.42, 5.3, 16.67], [0.49, 0.46, 16.67], [2.39, 6.52, 17.31], [0.51, 1.68, 17.31], [2.33, 4.14, 17.39], [0.57, 8.99, 17.39], [5.3, 5.49, 17.94], [3.41, 0.65, 17.94], [4.32, 7.89, 18.07], [4.39, 3.04, 18.07], [1.49, 0.73, 19.51], [1.41, 5.57, 19.51], [0.51, 3.12, 19.63], [2.39, 7.96, 19.63], [3.48, 4.47, 20.19], [5.23, 9.32, 20.19], [3.41, 2.09, 20.27], [5.3, 6.94, 20.27], [3.39, 3.31, 20.91], [5.32, 8.15, 20.91], [2.42, 8.0, 21.01], [0.49, 3.15, 21.01], [2.39, 9.21, 21.65], [0.51, 4.37, 21.65], [2.33, 6.83, 21.73], [0.57, 1.99, 21.73], [5.28, 8.18, 22.28], [3.43, 3.34, 22.28], [4.3, 0.89, 22.41], [4.41, 5.73, 22.42], [1.47, 3.4, 23.86], [1.45, 8.24, 23.85], [0.53, 5.81, 23.96], [2.39, 0.95, 23.99], [3.49, 7.12, 24.6], [5.22, 2.28, 24.55], [3.38, 4.77, 24.65], [5.34, 9.61, 24.6], [3.45, 5.96, 25.36], [5.3, 1.12, 25.3], [2.41, 1.0, 25.39], [0.5, 5.84, 25.36], [2.38, 2.25, 25.96], [0.53, 7.09, 25.93], [2.43, 9.49, 26.05], [0.48, 4.64, 26.0], [5.15, 1.13, 26.65], [3.65, 5.97, 26.71], [4.3, 3.48, 26.49], [4.44, 8.37, 26.49], [0.09, 1.47, 47.16], [5.59, 5.11, 47.16], [4.29, 0.87, 46.07], [1.39, 0.87, 46.37], [0.44, 9.56, 45.42], [5.24, 6.71, 45.42], [3.89, 9.04, 44.74], [1.79, 7.24, 44.74], [5.74, 8.14, 43.93], [5.74, 3.29, 43.89], [3.89, 7.26, 43.04], [1.79, 9.0, 43.04], [0.34, 6.58, 42.49], [5.34, -0.0, 42.49], [1.39, 0.87, 41.63], [4.29, 0.86, 41.62], [0.34, 4.83, 40.76], [5.34, 1.75, 40.77], [0.98, 9.02, 40.2], [4.69, 7.25, 40.21], [5.74, 3.29, 39.34], [5.74, 8.13, 39.35], [0.99, 7.28, 38.47], [4.69, 8.98, 38.47], [0.33, 1.71, 37.94], [5.35, 4.86, 37.94], [4.29, 0.87, 37.07], [1.39, 0.86, 37.06], [0.34, 9.68, 36.2], [5.34, 6.59, 36.2], [3.89, 9.02, 35.64], [1.79, 7.25, 35.64], [5.74, 8.13, 34.78], [5.74, 3.29, 34.78], [3.89, 7.26, 33.92], [1.79, 9.0, 33.91], [0.34, 6.59, 33.37], [5.34, -0.01, 33.35], [1.39, 0.86, 32.46], [4.29, 0.86, 32.49], [0.34, 4.81, 31.69], [5.34, 1.75, 31.63], [0.89, 9.12, 30.97], [4.77, 7.14, 31.02], [2.81, 8.1, 30.32], [5.74, 8.1, 30.06], [1.21, 7.44, 29.3], [4.46, 8.68, 29.22], [3.0, 6.32, 47.16], [2.69, 0.26, 47.16], [1.39, 5.71, 46.07], [4.29, 5.71, 46.37], [3.34, 4.71, 45.42], [2.34, 1.86, 45.42], [0.98, 4.19, 44.74], [4.7, 2.39, 44.74], [2.84, 3.29, 43.93], [2.84, 8.13, 43.89], [0.99, 2.42, 43.04], [4.69, 4.16, 43.04], [3.24, 1.73, 42.49], [2.44, 4.84, 42.49], [4.29, 5.71, 41.63], [1.39, 5.71, 41.62], [3.24, 9.68, 40.76], [2.44, 6.59, 40.77], [3.89, 4.17, 40.2], [1.79, 2.41, 40.21], [2.84, 8.13, 39.34], [2.84, 3.29, 39.35], [3.9, 2.44, 38.47], [1.78, 4.13, 38.47], [3.24, 6.56, 37.94], [2.45, 0.02, 37.94], [1.39, 5.71, 37.07], [4.29, 5.71, 37.06], [3.24, 4.83, 36.2], [2.44, 1.75, 36.2], [0.98, 4.17, 35.64], [4.69, 2.41, 35.64], [2.84, 3.29, 34.78], [2.84, 8.13, 34.78], [0.98, 2.42, 33.9], [4.69, 4.16, 33.92], [3.24, 1.74, 33.34], [2.44, 4.84, 33.38], [4.29, 5.71, 32.5], [1.39, 5.71, 32.53], [3.24, 9.65, 31.64], [2.44, 6.61, 31.69], [3.8, 4.27, 31.04], [1.89, 2.29, 30.96], [5.76, 3.31, 30.33], [2.84, 3.34, 30.05], [4.13, 2.79, 29.2], [1.55, 4.0, 29.31]], "largest_force_eV_per_A": 0.044}, "run_times": ["structure search with the learned potential PET-MAD and D3 (196 atoms): 659 s on 16 vCPUs (AMD EPYC).", "r²SCAN+rVV10 potentials and edges of a bulk crystal in our DFT code, 2 runs (12 to 20 atoms): 7 to 9 s each on 16 vCPUs (AMD EPYC).", "HSE06 band edges of a bulk crystal in our DFT code, 2 runs (12 to 20 atoms): 14 to 29 s each on 16 vCPUs (AMD EPYC, Intel Xeon).", "r²SCAN+rVV10 relaxation of a slab in our DFT code, 3 runs (96 to 196 atoms): 74 to 679 s each on 16 vCPUs (AMD EPYC).", "r²SCAN+rVV10 single point of a slab in our DFT code, 3 runs (96 to 196 atoms): 38 to 190 s each on 16 vCPUs (AMD EPYC)."]}